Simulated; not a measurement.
{"material": "amorphous Si₉₀Ta₁₀ oxide", "family": "silicate, aluminate and oxynitride glasses", "design": {"Al": 0, "Mg": 0, "Sr": 0, "La": 0, "Y": 0, "Sc": 0, "Ta": 10, "Ti": 0, "nitrogen": 0}, "nominal_atomic_percent": {"Si": 29.51, "Ta": 3.28, "O": 67.21}, "method": "One small cell of this glass, which a learned potential quenched from the melt. r²SCAN in the DFT code relaxed the atoms without spin, in a cell whose volume the potential had set, and HSE06 was run on the result. A gap lies between a cell's highest filled and lowest empty levels at Γ, so tail and defect states count. The formation energy is from the elements' crystals and O₂ and N₂ molecules, with no correction. The quench is many orders of magnitude faster than any real melt's, and the glass has no hydrogen or pores, so a deposited film may be denser or lighter. This composition may crystallise or unmix when it is really melted.", "check_against_measurements": "None of these values has been checked against measurements.", "atoms_in_the_cell": {"O": 53, "Si": 24, "Ta": 2}, "shows_crystalline_order": false, "formation_energy_ev_per_atom": -2.936, "r2scan_gap_ev": 5.227, "hse06_gap_ev": 6.417, "relaxation": {"converged": true, "steps": 7, "energy_change_ev": -0.128, "largest_force_left_ev_per_angstrom": 0.037}, "structure_from_the_learned_potential": {"cubic_cell_side_angstrom": 10.694, "positions_angstrom": {"O": [[6.089, 8.34, 10.049], [3.45, 5.412, 10.524], [3.096, 2.201, 6.463], [1.083, 4.783, 0.338], [7.546, 0.438, 4.377], [10.584, 1.33, 3.656], [6.351, 4.673, 3.017], [7.929, 9.769, 6.49], [7.071, 3.349, 5.227], [6.788, 10.448, 8.727], [10.449, 7.278, 2.185], [7.588, 1.697, 7.261], [4.933, 8.683, 5.015], [1.195, 9.344, 2.9], [4.829, 6.098, 8.554], [10.5, 5.606, 8.325], [9.677, 9.49, 4.445], [4.312, 10.256, 9.657], [6.381, 6.065, 0.674], [9.933, 3.465, 9.592], [2.139, 7.107, 1.379], [8.046, 6.538, 2.645], [1.872, 7.178, 3.96], [2.15, 6.769, 8.684], [10.364, 2.764, 1.37], [0.823, 3.201, 7.487], [7.361, 6.355, 8.871], [6.112, 6.696, 6.469], [2.449, 0.292, 4.72], [0.665, 3.809, 3.573], [3.094, 2.653, 3.865], [1.278, 10.308, 8.916], [0.549, 10.262, 6.334], [5.626, 10.088, 2.944], [2.264, 0.651, 0.905], [4.971, 8.796, 7.63], [10.682, 8.263, 8.063], [2.728, 2.092, 9.029], [6.359, 2.118, 2.94], [3.474, 7.048, 6.189], [9.041, 3.819, 7.036], [2.814, 4.73, 2.32], [2.576, 4.917, 4.978], [7.34, 8.531, 4.213], [8.51, 7.553, 0.273], [0.962, 6.612, 6.284], [9.459, 10.692, 8.286], [8.745, 3.315, 3.305], [3.056, 4.406, 7.984], [9.334, 5.163, 0.881], [6.508, 4.214, 7.569], [5.514, 7.29, 2.822], [4.95, 1.082, 4.901]], "Si": [[3.339, 5.672, 8.937], [7.152, 3.385, 3.611], [7.548, 3.245, 6.762], [10.353, 4.033, 0.358], [2.246, 6.455, 5.337], [7.952, 0.173, 7.689], [10.234, 2.788, 2.99], [0.73, 6.842, 7.867], [6.065, 0.754, 3.768], [5.556, 9.441, 8.998], [4.893, 7.8, 6.355], [2.281, 4.014, 3.666], [5.82, 8.629, 3.681], [6.238, 5.788, 7.834], [6.52, 6.108, 2.3], [1.248, 7.755, 2.589], [9.153, 6.658, 1.49], [8.163, 9.722, 4.892], [0.119, 9.876, 7.85], [3.408, 1.553, 5.008], [7.084, 7.087, 10.298], [2.419, 2.969, 7.697], [2.364, 5.527, 0.996], [10.242, 4.025, 8.089]], "Ta": [[0.647, 10.454, 4.363], [2.643, 0.433, 9.915]]}}, "structure_relaxed_by_dft": {"cubic_cell_side_angstrom": 10.694, "positions_angstrom": {"O": [[6.145, 8.314, 10.033], [3.47, 5.439, 10.54], [3.096, 2.246, 6.497], [1.088, 4.813, 0.357], [7.479, 0.459, 4.408], [10.627, 1.362, 3.671], [6.382, 4.689, 3.032], [7.978, 9.76, 6.47], [7.111, 3.35, 5.219], [6.835, 10.425, 8.709], [10.467, 7.268, 2.171], [7.611, 1.682, 7.228], [4.909, 8.669, 5.019], [1.22, 9.34, 2.902], [4.817, 6.099, 8.548], [10.529, 5.594, 8.369], [9.627, 9.59, 4.328], [4.388, 10.249, 9.679], [6.399, 6.06, 0.688], [9.954, 3.458, 9.614], [2.169, 7.127, 1.396], [8.059, 6.572, 2.642], [1.842, 7.169, 3.982], [2.151, 6.827, 8.717], [10.428, 2.747, 1.373], [0.792, 3.186, 7.478], [7.349, 6.281, 8.864], [6.1, 6.665, 6.467], [2.412, 0.357, 4.764], [0.653, 3.853, 3.566], [3.075, 2.672, 3.868], [1.329, 10.271, 8.799], [0.493, 10.162, 6.274], [5.572, 10.108, 2.968], [2.221, 0.518, 0.777], [5.009, 8.782, 7.629], [10.636, 8.241, 8.08], [2.67, 2.147, 9.089], [6.32, 2.139, 2.946], [3.467, 7.043, 6.216], [9.016, 3.848, 7.084], [2.825, 4.76, 2.339], [2.567, 4.919, 4.996], [7.314, 8.546, 4.201], [8.546, 7.487, 0.23], [0.957, 6.604, 6.316], [9.49, 0.01, 8.268], [8.745, 3.278, 3.265], [2.978, 4.453, 8.012], [9.337, 5.119, 0.94], [6.469, 4.177, 7.548], [5.518, 7.292, 2.824], [4.927, 1.122, 4.92]], "Si": [[3.32, 5.708, 8.956], [7.161, 3.38, 3.601], [7.551, 3.234, 6.765], [10.375, 4.023, 0.377], [2.237, 6.452, 5.364], [7.982, 0.162, 7.67], [10.258, 2.797, 2.982], [0.73, 6.846, 7.896], [6.024, 0.778, 3.772], [5.6, 9.427, 8.999], [4.897, 7.782, 6.364], [2.269, 4.042, 3.672], [5.794, 8.642, 3.678], [6.217, 5.753, 7.824], [6.544, 6.123, 2.31], [1.255, 7.746, 2.593], [9.169, 6.638, 1.483], [8.138, 9.745, 4.865], [0.111, 9.842, 7.816], [3.389, 1.6, 5.038], [7.107, 7.044, 10.281], [2.383, 2.992, 7.738], [2.372, 5.55, 1.008], [10.241, 4.022, 8.116]], "Ta": [[0.646, 10.45, 4.342], [2.682, 0.399, 9.813]]}}, "run_times": ["a learned potential's quench at 7 K/ps in LAMMPS, 4 melts to a run, 4 runs (399 to 400 atoms): 3,918 to 4,091 s each on 4 vCPUs (AMD EPYC).", "a learned potential's quench of 6 small cells in LAMMPS (79 atoms): 234 s on 4 vCPUs (AMD EPYC).", "r²SCAN relaxation, 6 runs (79 to 80 atoms): 27 to 50 s each on 16 vCPUs (AMD EPYC, Intel Xeon).", "r²SCAN single point, 6 runs (79 to 80 atoms): 5 to 23 s each on 16 vCPUs (AMD EPYC, Intel Xeon).", "HSE06 single point, 6 runs (79 to 80 atoms): 12 to 24 s each on 16 vCPUs (AMD EPYC)."]}